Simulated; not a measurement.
{"formula": "SrSnV2O8", "space_group": "C2/c", "property": "Bader charges", "method": {"name": "r²SCAN, with Bader's analysis of the density", "program": "our DFT code", "known_error": "In our tests on over 100 crystals, our DFT code's and VASP's mean charges of an element differed by 0.01 e in the median, and by about 0.3 e at most, in perchlorates, where our DFT code's match a calculation with all the electrons."}, "notes": ["Sites are numbered by element in the order of the structure's list, and are given only where an element's atoms differ by 0.05 e or more.", "A Bader charge is not an oxidation state: in a salt it's usually smaller, and in an alloy it also counts how the atoms share the space.", "Our own script averages the atoms' charges, and gives any maximum of the density on a bond between two like atoms of a non-metal or metalloid to those atoms.", "The values leave out spin–orbit coupling.", "The remaining notes are on the crystal's structure and ground state.", "In our tests on thirteen oxides of pentavalent V, the gap in r²SCAN was from 13% narrower than the measured one to 30% wider, and more often wider."], "structure": {"cell": {"a": 16.718, "b": 5.669, "c": 8.583, "beta": 118.91}, "sites": [["Sr", "4e", 0, 0.6724, 0.25], ["Sn", "4c", 0.25, 0.25, 0], ["V", "8f", 0.1404, 0.2327, 0.2611], ["O", "8f", 0.0396, 0.2804, 0.087], ["O", "8f", 0.1375, 0.0408, 0.8557], ["O", "8f", 0.1589, 0.4722, 0.4033], ["O", "8f", 0.2254, 0.2254, 0.2083]], "relaxed_in": "r²SCAN", "starting_structure": "a guess, made by putting other elements into another crystal's structure, and relaxing or resizing it with learned potentials"}, "values": {"mean_charges_e": {"Sr": 1.71, "Sn": 2.66, "V": 2.28, "O": -1.11}, "charges_of_unlike_sites_e": {"O1": -1.01, "O2": -1.19, "O3": -1.18, "O4": -1.07}, "mean_basin_volumes_Å3": {"Sr": 17.7, "Sn": 9.7, "V": 7.6, "O": 16.7}}, "ground_state": {"method": "r²SCAN", "program": "our DFT code", "energy_above_hull_meV_per_atom": 0, "magnetic_order": "none"}, "run_times": {"this_property": ["Our DFT code, r²SCAN single point with Bader charges (24 atoms, 120 k-points): 17 s on 16 vCPUs (AMD EPYC)."]}}